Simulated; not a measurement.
{"property": "cleavage", "host": "CaF2", "host_structure": "fluorite-type", "plane": "(1 1 1)", "series": ["The cleavage of fluorite-type CaF2", "The cleavage of fluorite-type crystals on (1 1 1)"], "definition": "The work of separation is the energy to part the crystal at a cut, per unit area, and so is the sum of the two new faces' energies. The rigid one moves the two sides apart with no atom relaxed, and the traction is its slope with the opening. The cut is the one with the lowest relaxed work that was found in the plane's own cell, and the lowest work also counts any wider cell that was searched. Griffith's toughness is the stress intensity at which a sharp mode-I crack on this plane releases the lowest work, by anisotropic elasticity in plane strain. It is given as a range over the directions of the crack's front. It leaves out lattice trapping and plastic flow, so a ductile metal's real toughness is far higher. The z axis is the plane's normal, so a slab's upper face is (1 1 1).", "method": "r²SCAN in VASP 6.6.1 (a patched build), on 15 atoms that are 15.7 Å thick, in a cell of 3.84 × 3.84 Å at 60°, with about 12.5 Å of vacuum once they're apart. The learned potential PET-MAD ranked 5 cuts of the plane's own cell, and searched the lowest for other forms, in 40 relaxations from shakes and bursts of heat. It searched 1 doubled cell and the 2×2 one likewise, for reconstructions and stepped cuts, in 1930 more. r²SCAN then relaxed the starts that are listed, and every value and structure here is DFT's. No atom was added or removed, and a reconstruction of a longer period would be missed. Proposed forms in which a layer peels off were left out, since in a metastable crystal they begin another phase. So were clean faces on which the search's heat or hard shakes had put an atom on another element's site, or sunk one metal below another, which takes diffusion. The slab's middle, with 3 of its atoms, was held as in the crystal. The rest was relaxed on 16 k-points, and the energy is on 36 k-points, with Gaussian smearing of 0.07 eV and, where its faces differ, a dipole correction. A relaxation had that only if the slab has a gap and its two vacuum levels differ by over 1 eV. The closed cell has the same points in the plane, and its cut was opened by lengthening its third vector. All values are from plane waves to 600 eV and the PAW datasets Ca_sv_GW and F_GW_new. Stresses were corrected for the basis's Pulay stress. Moments, parallel on each face, were tried on the atoms that lose bonds, in the rigid cut and in any low slab with a gap under 0.6 eV. A magnetic state is given if it's over 4 meV lower, so where moments are just setting in, a traction can be too high by a few per cent of the peak. PBEsol and r²SCAN+rVV10 repeated the key energies, and the traction at r²SCAN's peak, as single points on its structures, strained to their own lattices, but for r²SCAN+rVV10, which is on r²SCAN's. HSE06 repeated the relaxed work on the unstrained structures and 16 k-points, with r²SCAN's change to the finer mesh added. The other functionals had the starting moments of r²SCAN's magnetic states, and tried no others. Bader's charges are from critic2. Neighbours are listed out to 2.87 Å, or to 1.22 times the nearest one's distance if that is more, and gaps are those on the k-mesh. There is no spin–orbit coupling, zero-point motion or temperature.", "known_errors": "On the cases calculated so far, the main method missed its check against published measurements, most of them taken from abstracts or at second hand: Griffith's toughness was off by 31% (0.18 MPa√m) at the median of 37 measured planes of brittle crystals, and too low in 25, and the order was right in 92% of the pairs whose measurements differ by over 30%. The plane of lowest toughness was one that is seen to cleave most readily in 36 of 47 crystals. In a sample of planes, a finer k-mesh or a thicker slab moved the work by under 1%, but by 3% where a face reconstructs deeply. Single points in a second code, our DFT code, on the same structures gave most works within 2%, and all within about 4%. With dispersion a slab still attracts its images: twice the vacuum raised such functionals' works by up to 0.013 J/m², which is 3% of a layered crystal's. A harder search of the wider cells was then added wherever a wider form competes, except in metallic elements, but such a plane may have a still lower one. The traction is that of the cut of the lowest rigid work, and on the learned potential another cut's peak is over 10% lower in 4% of planes.", "rigid_work_of_separation_J_per_m2": {"r2SCAN": 0.996, "PBEsol": 0.849, "r2SCAN+rVV10": 1.224}, "relaxed_work_of_separation_J_per_m2": {"r2SCAN": 0.993, "PBEsol": 0.845, "r2SCAN+rVV10": 1.22, "HSE06": 0.787}, "agreement_on_the_lowest_work": "The methods span 0.433 J/m², or 45% of their mean size.", "peak_traction_GPa": {"r2SCAN": 8.92, "PBEsol": 8.04, "r2SCAN+rVV10": 9.93}, "agreement_on_the_traction": "The methods span 1.89 GPa, or 21% of their mean size.", "opening_at_the_peak_r2SCAN_ang": 0.36, "Griffith_toughness_r2SCAN_MPa_sqrt_m": [0.345, 0.347], "stiffness_along_the_normal_r2SCAN_GPa": 137, "cut": {"bonds_broken_in_the_cell": "2 Ca–F of 2.35 Å, 3 F–F of 2.72 Å", "outermost_atoms": "1 F on both faces", "gap_between_its_atomic_planes_ang": 1.57, "bonds_broken_per_nm2": 39.1, "rigid_work_per_broken_bond_r2SCAN_eV": 0.16}, "perfect_crystal_r2SCAN": {"space_group": "Fm-3m (225)", "conventional_cell_to_which_the_indices_refer": {"a_ang": 5.435}, "gap_eV": 8.04, "atoms": [{"element": "F", "neighbours_ang": "4 Ca at 2.353, 6 F at 2.717", "bader_charge_e": -0.85}, {"element": "Ca", "neighbours_ang": "8 F at 2.353", "bader_charge_e": 1.69}]}, "rigid_opening_r2SCAN": {"columns": ["opening_ang", "energy_J_per_m2", "traction_GPa", "gap_eV"], "rows": ["0 | 0.0 | 0.05 | 8.04", "0.15 | 0.057 | 6.57 | 7.98", "0.3 | 0.176 | 8.82 | 7.91", "0.36 | 0.228 | 8.92 | 7.88", "0.45 | 0.309 | 8.76 | 7.83", "0.6 | 0.435 | 7.97 | 7.74", "0.8 | 0.579 | 6.4 | 7.62", "1.05 | 0.716 | 4.56 | 7.47", "1.4 | 0.839 | 2.66 | 7.31", "1.9 | 0.93 | 1.17 | 7.18", "2.6 | 0.976 | 0.39 | 7.16", "3.6 | 0.992 | 0.15 | 7.25", "apart | 0.996 | – | 7.6"]}, "starts_on_the_coarser_mesh_r2SCAN": [{"start": "the rigid cut", "work_J_per_m2": 0.99, "ended": "as the one given"}, {"start": "a shake of the best", "work_J_per_m2": 0.99}], "relaxed_slab_r2SCAN": {"slab_gap_eV": 7.64, "ionisation_energy_of_the_highest_filled_level_which_may_be_a_surface_state_eV": 8.5, "outermost_atoms_of_either_face": [{"element": "F", "depth_ang": 0.0, "moved_outwards_ang": 0.0, "moved_sideways_ang": 0.0, "neighbours_ang": "3 Ca at 2.358, 3 F at 2.728", "bader_charge_e": -0.86}, {"element": "Ca", "depth_ang": 0.8, "moved_outwards_ang": -0.01, "moved_sideways_ang": 0.0, "neighbours_ang": "1 F at 2.336, 6 F at 2.356", "bader_charge_e": 1.7}, {"element": "F", "depth_ang": 1.59, "moved_outwards_ang": -0.02, "moved_sideways_ang": 0.0, "neighbours_ang": "1 Ca at 2.336, 3 Ca at 2.355, 3 F at 2.705, 3 F at 2.728", "bader_charge_e": -0.85}], "structure": {"cell_ang": [[3.843, 0.0, 0.0], [1.922, 3.328, 0.0], [0.0, 0.0, 26.6]], "atoms_ang": ["F 0.000 0.000 6.250", "Ca 1.922 1.109 7.047", "F -1.922 -1.109 7.836", "F 1.922 1.109 9.383", "Ca 3.843 2.219 10.172", "F 0.000 0.000 10.957", "F 3.843 2.219 12.526", "Ca 5.765 3.328 13.310", "F 1.922 1.109 14.095", "F 5.765 3.328 15.664", "Ca 7.686 4.438 16.449", "F 3.843 2.219 17.237", "F 7.686 4.438 18.785", "Ca 9.608 5.547 19.573", "F 5.765 3.328 20.371"]}}, "run_times": ["r²SCAN relaxation of the crystal, in VASP (3 atoms): 102 s on 16 vCPUs (AMD EPYC).", "a search of cuts and their faces on the learned potential PET-MAD (15 atoms): 102 s on 16 vCPUs (AMD EPYC).", "r²SCAN relaxation of a slab, in VASP (15 atoms): 535 s on 16 vCPUs (AMD EPYC).", "r²SCAN relaxation of a slab, from a shake, in VASP (15 atoms): 520 s on 16 vCPUs (AMD EPYC).", "r²SCAN single point of the closed cell, in VASP, 2 runs (15 atoms): 59 to 62 s each on 16 vCPUs (AMD EPYC, Intel Xeon).", "r²SCAN single point of a slab, in VASP, 3 runs (15 atoms): 93 to 344 s each on 16 vCPUs (AMD EPYC).", "r²SCAN single point of a partly opened cut, in VASP, 11 runs (15 atoms): 67 to 645 s each on 16 vCPUs (AMD EPYC, Intel Xeon).", "PBEsol relaxation of the crystal, in VASP (3 atoms): 12 s on 16 vCPUs (AMD EPYC).", "PBEsol single point of the closed cell, in VASP (15 atoms): 31 s on 16 vCPUs (AMD EPYC).", "PBEsol single point of a slab, in VASP, 2 runs (15 atoms): 42 to 60 s each on 16 vCPUs (AMD EPYC, Intel Xeon).", "PBEsol single point of a partly opened cut, in VASP (15 atoms): 73 s on 16 vCPUs (AMD EPYC).", "r²SCAN+rVV10 single point of the closed cell, in VASP (15 atoms): 73 s on 16 vCPUs (AMD EPYC).", "r²SCAN+rVV10 single point of a slab, in VASP, 2 runs (15 atoms): 166 to 175 s each on 16 vCPUs (AMD EPYC).", "r²SCAN+rVV10 single point of a partly opened cut, in VASP (15 atoms): 151 s on 16 vCPUs (AMD EPYC).", "HSE06 single point of the closed cell, in VASP (15 atoms): 532 s on 32 vCPUs (AMD EPYC).", "HSE06 single point of a slab, in VASP (15 atoms): 563 s on 32 vCPUs (AMD EPYC).", "a search of faces in a wider cell on the learned potential PET-MAD, 4 runs (30 to 60 atoms): 675 to 6,050 s each on 16 vCPUs (AMD EPYC, Intel Xeon).", "r²SCAN phonons and stiffness of the unstrained crystal, in VASP (24 atoms): 452 s on 32 vCPUs (AMD EPYC)."]}